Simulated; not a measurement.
{"series": "As at the grain boundaries of Mo (bcc)", "what_changes": "the boundary", "about": "These values are gathered from the members' own records, and the series may have further members that aren't given here. A pair of members is compared in the methods that have both. The methods disagree on it if two put it in opposite orders, each by more than any stated margin, and it's otherwise too close to tell if one is within that margin. Signs are counted likewise. A percentage is null where the mean size is within the margin. Agreement between methods doesn't show that they're right.", "quantities": [{"quantity": "segregation energy, in eV: the guest's lowest form at the boundary less its lowest in the bulk, so negative where it's bound", "methods_and_checks": ["r²SCAN relaxations, from a learned potential's search, with the other methods as single points on those structures, scaled to their own lattices. They're at 0 K, with one guest in a small periodic cell. In our tests on 14 cases in metals, twice the area moved the lowest segregation energy by 0.04 eV on average (6% of the mean size, and at most 0.20 eV), and the change in the work of separation by 0.05 eV on average (5% of the mean size, and at most 0.39 eV). Harder searches on other potentials found a form over 0.05 eV lower, in the bulk or at the boundary, in none of 40 random cases, and on the faces in 1 of 40. This sort missed its lab check, of segregation energies in metals. Differences between guests' enthalpies in one metal were off by 0.43 eV, or 139% of their measured size. The median of three of our higher-energy boundaries stood for a polycrystal. Ours is the lowest site's energy at 0 K, while a measurement is made hot, and averages over many sites."], "members": [{"member": "Σ3 (112)[1-10] symmetric tilt boundary", "r²SCAN": -0.41, "PBEsol": -0.34, "RPBE": -0.37}, {"member": "Σ3 (110) twist boundary", "r²SCAN": -0.33, "PBEsol": -0.29, "RPBE": -0.3}, {"member": "Σ5 (310)[001] symmetric tilt boundary", "r²SCAN": -1.01, "PBEsol": -0.88, "RPBE": -0.91}, {"member": "Σ11 (332)[1-10] symmetric tilt boundary", "r²SCAN": -0.98, "PBEsol": -0.76, "RPBE": -0.81}, {"member": "Σ7 (321)[-111] symmetric tilt boundary", "r²SCAN": -1.27, "PBEsol": -1.14, "RPBE": -1.13}, {"member": "Σ3 (111)[1-10] symmetric tilt boundary", "r²SCAN": -1.29, "PBEsol": -1.09, "RPBE": -1.11}, {"member": "Σ17 (530)[001] symmetric tilt boundary", "r²SCAN": -1.03, "PBEsol": -0.86, "RPBE": -0.91}, {"member": "Σ9 (114)[1-10] symmetric tilt boundary", "r²SCAN": -1.6, "PBEsol": -1.45, "RPBE": -1.41}, {"member": "Σ19 (116)[1-10] symmetric tilt boundary", "r²SCAN": -1.87, "PBEsol": -1.72, "RPBE": -1.67}, {"member": "Σ5 (210)[001] symmetric tilt boundary", "r²SCAN": -1.61, "PBEsol": -1.44, "RPBE": -1.48}], "agreement": {"margin": 0.05, "all methods": {"on_each_member's_sign": {"agree": 10, "disagree": 0}, "on_each_pair's_order": {"agree": 39, "disagree": 0, "too_close_to_tell": 6}}, "PBEsol against r²SCAN": {"on_each_member's_sign": {"agree": 10, "disagree": 0}, "on_each_pair's_order": {"agree": 39, "disagree": 0, "too_close_to_tell": 6}, "mean_difference": 0.143, "mean_absolute_difference_as_percent_of_the_mean_size": 12.5, "mean_absolute_difference_in_changes_between_members_as_percent_of_their_mean_size": 10.8}, "RPBE against r²SCAN": {"on_each_member's_sign": {"agree": 10, "disagree": 0}, "on_each_pair's_order": {"agree": 40, "disagree": 0, "too_close_to_tell": 5}, "mean_difference": 0.13, "mean_absolute_difference_as_percent_of_the_mean_size": 11.4, "mean_absolute_difference_in_changes_between_members_as_percent_of_their_mean_size": 11.9}}}, {"quantity": "change in the ideal work of separation, in eV for each guest, when the boundary is parted into two free faces, with the guest in its lowest form on or just under either face", "methods_and_checks": ["r²SCAN relaxations, from a learned potential's search, with the other methods as single points on those structures, scaled to their own lattices. They're at 0 K, with one guest in a small periodic cell. In our tests on 14 cases in metals, twice the area moved the lowest segregation energy by 0.04 eV on average (6% of the mean size, and at most 0.20 eV), and the change in the work of separation by 0.05 eV on average (5% of the mean size, and at most 0.39 eV). Harder searches on other potentials found a form over 0.05 eV lower, in the bulk or at the boundary, in none of 40 random cases, and on the faces in 1 of 40. This sort passed its lab check, of the sign of a guest's effect on cohesion in metals. Most of those measurements are loose, and the size of the change is unchecked."], "members": [{"member": "Σ3 (112)[1-10] symmetric tilt boundary", "r²SCAN": -2.46, "PBEsol": -2.29, "RPBE": -2.29}, {"member": "Σ3 (110) twist boundary", "r²SCAN": -2.36, "PBEsol": -2.07, "RPBE": -2.26}, {"member": "Σ5 (310)[001] symmetric tilt boundary", "r²SCAN": -2.37, "PBEsol": -2.18, "RPBE": -2.22}, {"member": "Σ11 (332)[1-10] symmetric tilt boundary", "r²SCAN": -2.0, "PBEsol": -2.01, "RPBE": -1.97}, {"member": "Σ7 (321)[-111] symmetric tilt boundary", "r²SCAN": -1.77, "PBEsol": -1.64, "RPBE": -1.68}, {"member": "Σ3 (111)[1-10] symmetric tilt boundary", "r²SCAN": -1.58, "PBEsol": -1.49, "RPBE": -1.55}, {"member": "Σ17 (530)[001] symmetric tilt boundary", "r²SCAN": -2.44, "PBEsol": -2.29, "RPBE": -2.3}, {"member": "Σ9 (114)[1-10] symmetric tilt boundary", "r²SCAN": -1.7, "PBEsol": -1.57, "RPBE": -1.64}, {"member": "Σ19 (116)[1-10] symmetric tilt boundary", "r²SCAN": -1.56, "PBEsol": -1.36, "RPBE": -1.49}, {"member": "Σ5 (210)[001] symmetric tilt boundary", "r²SCAN": -1.9, "PBEsol": -1.75, "RPBE": -1.77}], "agreement": {"margin": 0.05, "all methods": {"on_each_member's_sign": {"agree": 10, "disagree": 0}, "on_each_pair's_order": {"agree": 39, "disagree": 0, "too_close_to_tell": 6}}, "PBEsol against r²SCAN": {"on_each_member's_sign": {"agree": 10, "disagree": 0}, "on_each_pair's_order": {"agree": 42, "disagree": 0, "too_close_to_tell": 3}, "mean_difference": 0.149, "mean_absolute_difference_as_percent_of_the_mean_size": 7.5, "mean_absolute_difference_in_changes_between_members_as_percent_of_their_mean_size": 20.1}, "RPBE against r²SCAN": {"on_each_member's_sign": {"agree": 10, "disagree": 0}, "on_each_pair's_order": {"agree": 39, "disagree": 0, "too_close_to_tell": 6}, "mean_difference": 0.097, "mean_absolute_difference_as_percent_of_the_mean_size": 4.8, "mean_absolute_difference_in_changes_between_members_as_percent_of_their_mean_size": 13.9}}}]}